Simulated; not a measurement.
{"formula": "CaCrH5", "space_group": "Pnma", "property": "effective masses", "method": {"name": "r²SCAN without spin–orbit coupling or phonons, as the bare bands' conductivity masses, averaged over each edge's carriers at 300 K", "program": "The DFT code and BoltzTraP2 26.3.1", "known_error": "We have no test on magnets, whose masses depend strongly on the functional."}, "notes": ["A carrier's mass is the harmonic mean over directions.", "The distance to the next band is the least at one k-point, among the states within 0.1 eV of the edge.", "The moments are held in their order, which a real crystal may have lost at 300 K. Another order, even of nearly the same energy, can halve or double a heavy mass.", "Values are capped at 50 mₑ. A heavier mass is only rough, and the interpolation's noise can make it far too light.", "The remaining notes are on the crystal's structure and ground state.", "r²SCAN can choose the wrong magnetic order, or give one to a crystal that really has none."], "caution": "Some of these results are doubtful; see the notes after them.", "values": {"electron_mass_mₑ": 2.6, "electron_masses_by_direction_mₑ": {"along a": 0.89, "along c": 33, "along b": "over 50"}, "electron_density_of_states_mass_mₑ": 6.7, "effective_density_of_conduction_states_at_300_K_per_cm3": 4.3e+20, "distance_to_the_next_conduction_band_of_its_spin_eV": 0.0, "hole_mass_mₑ": 1.6, "hole_masses_by_direction_mₑ": {"along a": 1.1, "along c": 1.5, "along b": 3.6}, "hole_density_of_states_mass_mₑ": 1.7, "effective_density_of_valence_states_at_300_K_per_cm3": 5.4e+19, "distance_to_the_next_valence_band_of_its_spin_eV": 0.13}, "structure": {"cell": {"a": 4.446, "b": 4.719, "c": 11.822}, "sites": [["Ca", "4c", 0.2366, 0.25, 0.0985], ["Cr", "4c", 0.221, 0.25, 0.8281], ["H", "4c", 0.4118, 0.25, 0.5924], ["H", "8d", 0.0004, 0.5201, 0.2523], ["H", "8d", 0.1928, 0.4988, 0.4258]], "relaxed_in": "r²SCAN", "starting_structure": "a guess, made by putting other elements into another crystal's structure, and relaxing or resizing it with learned potentials"}, "ground_state": {"method": "r²SCAN", "program": "dft", "energy_above_hull_meV_per_atom": 0, "magnetic_order": "antiferromagnetic"}, "notes_on_the_results": {"notes": ["Electrons: 0.89 mₑ along a, 32.9 along c and 220 along b, with a harmonic mean of 2.58. Their density-of-states mass, with all bands and valleys, is 6.66 mₑ. At the edge's own wavevector, the next band of its spin lies 0.03 eV higher. Among the states within 0.1 eV of the edge, that vertical distance falls to zero.", "The gap of these bands, 0.25 eV, is well under HSE06's, 1.07, but HSE06 can overstate the gaps of such compounds, so either may be the nearer.", "The real crystal may be a metal, without these band edges.", "The magnetic cell is twice as large as the crystal's primitive cell. That folds the bands, so the next band can be the same one, brought from another wavevector.", "The remaining notes are on the crystal's structure and ground state.", "Calculated moments can open a gap as narrow as this crystal's in one that is really a metal, as r²SCAN's do in TaSe₂, though a real gap may also be wider."]}, "run_times": {"this_property": ["r²SCAN single point with band energies, 7 runs (56 atoms, 192 k-points, spin-polarised): from 41 s (bands at 58 k-points) to 95 s (bands at 320 k-points) on 16 vCPUs (AMD EPYC), summing to 7.5 min.", "BoltzTraP2, band interpolation and Boltzmann transport (56 atoms, 12 bands, 436 irreducible k-points): 17 s on 4 vCPUs (AMD EPYC).", "Together these used 2.0 vCPU-hours."]}}